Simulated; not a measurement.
{"series": "Adsorption of the compounds MF6 on hydroxylated α-Al₂O₃(0001), with 15.3 bridging OH per nm², beyond DFT", "what_changes": "the central atom M", "about": "These values are gathered from the members' own records, and the series may have further members that aren't given here. A pair of members is compared in the methods that have both. The methods disagree on it if two put it in opposite orders, each by more than any stated margin, and it's otherwise too close to tell if one is within that margin. Signs are counted likewise. A percentage is null where the mean size is within the margin. Agreement between methods doesn't show that they're right.", "quantities": [{"quantity": "adsorption energy, in eV", "methods_and_checks": ["Plane-wave PAW DFT, with one adsorbate in a periodic slab's cell. A learned potential proposed the poses, r²SCAN+rVV10 relaxed the best, and the other functionals took its lowest structure, which they relaxed again on metals and left as it was elsewhere, so another form may be lower in them. Each value is for the lowest structure found in which the adsorbate stays whole, counted from the clean slab and the free adsorbate, and is negative for binding. A member that reacted in every start, or in effect in its lowest structure, is missing. Reactions weren't searched for and no barrier was calculated, so a member with no remark on a lower product may be only metastable too. Members can also differ in their cell, as each one's coverage shows, and unlike surfaces in their slab's thickness and in how fully they're ended. The methods beyond DFT are single points on r²SCAN+rVV10's structures. The RPA takes the whole slab and PBEsol's orbitals, and rSE adds renormalised single excitations. A CCSD(T)-corrected value is RPA+rSE's on the slab, or failing that r²SCAN+rVV10's, plus CCSD(T)'s difference from it on a capped cluster."], "members": [{"member": "MoF6", "note": "0.7 per nm²; Mo bonded to the surface's O at 1.81 Å, hydrogen-bonded, with 1 Al–O and 1 O–H bonds of the slab opened; in r²SCAN+rVV10 its class is unchecked against measurements; in RPA+rSE its class is unchecked against measurements", "RPA+rSE": -1.2, "RPA": -1.15, "r²SCAN+rVV10": -1.47, "rev-vdW-DF2": -1.24, "RPBE-D3": -0.94, "HSE06-D3": -1.39, "ωB97M-V": -1.36}, {"member": "WF6", "note": "0.7 per nm²; W bonded to the surface's O at 1.83 Å, hydrogen-bonded, with 1 O–H bond of the slab opened; in r²SCAN+rVV10 its class is unchecked against measurements; in RPA+rSE its class is unchecked against measurements", "RPA+rSE": -1.22, "RPA": -1.13, "r²SCAN+rVV10": -1.43, "rev-vdW-DF2": -1.19, "RPBE-D3": -0.93, "HSE06-D3": -1.39, "ωB97M-V": -1.35}], "agreement": {"margin": 0.05, "all methods": {"on_each_member's_sign": {"agree": 2, "disagree": 0}, "on_each_pair's_order": {"agree": 0, "disagree": 0, "too_close_to_tell": 1}}, "RPA against RPA+rSE": {"on_each_member's_sign": {"agree": 2, "disagree": 0}, "on_each_pair's_order": {"agree": 0, "disagree": 0, "too_close_to_tell": 1}, "mean_difference": 0.07, "mean_absolute_difference_as_percent_of_the_mean_size": 5.8, "mean_absolute_difference_in_changes_between_members_as_percent_of_their_mean_size": null}, "r²SCAN+rVV10 against RPA+rSE": {"on_each_member's_sign": {"agree": 2, "disagree": 0}, "on_each_pair's_order": {"agree": 0, "disagree": 0, "too_close_to_tell": 1}, "mean_difference": -0.24, "mean_absolute_difference_as_percent_of_the_mean_size": 19.8, "mean_absolute_difference_in_changes_between_members_as_percent_of_their_mean_size": null}, "rev-vdW-DF2 against RPA+rSE": {"on_each_member's_sign": {"agree": 2, "disagree": 0}, "on_each_pair's_order": {"agree": 0, "disagree": 0, "too_close_to_tell": 1}, "mean_difference": -0.005, "mean_absolute_difference_as_percent_of_the_mean_size": 2.9, "mean_absolute_difference_in_changes_between_members_as_percent_of_their_mean_size": null}, "RPBE-D3 against RPA+rSE": {"on_each_member's_sign": {"agree": 2, "disagree": 0}, "on_each_pair's_order": {"agree": 0, "disagree": 0, "too_close_to_tell": 1}, "mean_difference": 0.275, "mean_absolute_difference_as_percent_of_the_mean_size": 22.7, "mean_absolute_difference_in_changes_between_members_as_percent_of_their_mean_size": null}, "HSE06-D3 against RPA+rSE": {"on_each_member's_sign": {"agree": 2, "disagree": 0}, "on_each_pair's_order": {"agree": 0, "disagree": 0, "too_close_to_tell": 1}, "mean_difference": -0.18, "mean_absolute_difference_as_percent_of_the_mean_size": 14.9, "mean_absolute_difference_in_changes_between_members_as_percent_of_their_mean_size": null}, "ωB97M-V against RPA+rSE": {"on_each_member's_sign": {"agree": 2, "disagree": 0}, "on_each_pair's_order": {"agree": 0, "disagree": 0, "too_close_to_tell": 1}, "mean_difference": -0.145, "mean_absolute_difference_as_percent_of_the_mean_size": 12.0, "mean_absolute_difference_in_changes_between_members_as_percent_of_their_mean_size": null}}}]}